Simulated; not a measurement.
{"step": "SiIOCH(CH3)2* → CH3CH(CH3)O* + SiI*", "face": "C54-TiSi₂(131)", "method": "r²SCAN+rVV10 single points in two plane-wave PAW programs, our DFT code and VASP 6.6.1 (at 600 eV, mostly on its GW or hard potentials, with real-space projectors and from a rough start in RPBE), on a saddle and the minima on its two sides, as rev-vdW-DF2 made them from a learned potential's path. They share the slab of 72 atoms, the k-mesh and the smearing. Both values are without spin, so that they can be compared. rev-vdW-DF2 found no moment at the saddle, though r²SCAN may have a lower, magnetic state. The minima needn't be the lowest states of the reactants and products, and a star marks what is adsorbed. This tests the programs, and says nothing of the functional's own error.", "bonded": {"before": "O to 1 Ti; Si to 3 Si and 2 Ti; I to 1 Ti", "top": "O to 1 Ti; Si to 3 Si and 2 Ti; I to 1 Ti", "after": "O to 1 Ti; Si to 3 Si and 2 Ti; I to 1 Ti"}, "top_above_the_minimum_before_it_eV": {"our DFT code": 0.464, "VASP": 0.456, "difference": "0.008 eV, 1.7% of their mean size"}, "top_above_the_minimum_after_it_eV": {"our DFT code": 0.198, "VASP": 0.201, "difference": "0.003 eV, 1.5% of their mean size"}, "run_times": ["r²SCAN+rVV10 single point on a slab in our DFT code, with a search for lower electronic states, 3 runs (85 atoms): 155 to 172 s each on 16 vCPUs (AMD EPYC, Intel Xeon)."]}